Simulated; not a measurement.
{"formula": "Ag2MgZr2F14", "space_group": "C2/m", "property": "phonon spectrum", "method": {"name": "harmonic phonons by finite displacements in r²SCAN", "program": "Our DFT code for the forces and phonopy 4.13 for the interpolation, with our own scripts for the force constants and sums", "known_error": "In our tests of r²SCAN, 11 of 136 crystals with a measured structure had an imaginary mode, and in 7 crystals whose lowest mode was at 20i to 73i cm⁻¹, VASP's lay within 9 cm⁻¹ of it."}, "notes": ["The force constants are from frozen waves at 8 distinct wavevectors, on a superlattice that is at least 11 Å across.", "Its magnetic state has less symmetry than its space group, as has any distortion that comes with it, which can split modes, and where it makes two kinds of one named point, the softer is listed.", "The LO–TO splitting is from Born charges and ε∞ found by perturbation theory in our DFT code with PBEsol+U, on the crystal as relaxed in PBEsol+U, with a U of 5 eV on Ag, so the longitudinal modes and the highest frequency are less sure than the rest.", "The optical frequencies at Γ are without the shift of the longitudinal modes.", "The zone's boundary is listed only where a wave doubles the cell.", "The dispersion's lines are in the reciprocal axes of the conventional cell, and run from Γ up to the wave that doubles the primitive cell. A point with * is interpolated, which is least sure for the lowest branches, and can make a real mode imaginary. At ζ = 0 the longitudinal modes have their shift for that direction. The moments make some equivalent directions unlike. Each line is only one of those, and its indices don't say which.", "A negative frequency is an imaginary one.", "Wavevectors q are in the reciprocal axes of the conventional cell.", "The remaining notes are on the crystal's structure and ground state.", "r²SCAN can choose the wrong magnetic order, or give one to a crystal that really has none."], "caution": "Some of these results are doubtful; see the notes after them.", "values": {"has_imaginary_modes": true, "most_imaginary_frequency_cm-1": -22, "most_imaginary_at": "q = (1/2, 1/2, 1/2)", "highest_frequency_cm-1": 657, "optical_frequencies_at_gamma_cm-1": [34, 41, 42, 70, 72, 74, 76, 87, 100, 102, 103, 113, 135, 152, 152, 152, 158, 165, 182, 198, 203, 208, 211, 214, 228, 229, 239, 245, 250, 252, 276, 299, 329, 341, 341, 350, 355, 381, 386, 395, 395, 399, 428, 448, 457, 462, 463, 476, 479, 525, 532, 576, 611, 633], "highest_longitudinal_frequency_at_gamma_cm-1": 654, "frequencies_at_zone_boundary_cm-1": {"q = (1/2, 1/2, 1/2)": [-22, 48, 59, 62, 70, 82, 87, 92, 103, 108, 113, 119, 121, 132, 133, 138, 146, 150, 156, 169, 172, 178, 181, 186, 193, 201, 212, 213, 216, 218, 235, 253, 255, 271, 303, 308, 312, 323, 328, 361, 369, 372, 400, 404, 426, 443, 462, 477, 479, 484, 491, 512, 529, 538, 592, 614, 626], "q = (1, 0, 0)": [22, 49, 58, 81, 81, 82, 85, 89, 94, 98, 107, 108, 111, 118, 121, 130, 145, 157, 158, 161, 163, 179, 183, 188, 198, 200, 202, 203, 209, 224, 234, 256, 267, 285, 319, 328, 334, 358, 371, 373, 375, 379, 387, 389, 411, 440, 445, 461, 466, 469, 479, 522, 528, 535, 570, 601, 630], "q = (0, 0, 1/2)": [24, 33, 39, 54, 60, 66, 66, 66, 72, 75, 79, 90, 98, 103, 111, 117, 148, 154, 154, 169, 187, 188, 196, 200, 206, 208, 213, 216, 232, 239, 246, 247, 268, 270, 317, 326, 333, 351, 358, 373, 380, 388, 393, 395, 409, 439, 440, 459, 466, 473, 476, 518, 524, 574, 585, 609, 657], "q = (1/2, 1/2, 0)": [31, 38, 54, 57, 69, 69, 91, 100, 100, 111, 116, 118, 121, 133, 135, 139, 148, 151, 153, 163, 169, 169, 181, 194, 196, 201, 212, 215, 217, 232, 235, 242, 254, 275, 280, 303, 318, 326, 341, 354, 367, 392, 396, 407, 412, 449, 463, 475, 479, 480, 498, 514, 514, 531, 608, 615, 623], "q = (1, 0, 1/2)": [36, 55, 58, 58, 60, 75, 91, 92, 92, 101, 106, 113, 113, 121, 125, 133, 140, 147, 161, 165, 169, 172, 179, 186, 196, 197, 208, 210, 219, 222, 255, 256, 258, 285, 300, 329, 342, 342, 362, 376, 387, 387, 395, 396, 396, 448, 450, 453, 462, 465, 479, 523, 526, 536, 572, 601, 631]}, "dispersion_cm-1": {"(ζ, 0, 0)": {"ζ = 0": [0, 0, 0, 34, 41, 41, 70, 72, 76, 76, 87, 100, 102, 103, 115, 138, 152, 152, 152, 161, 165, 182, 198, 203, 211, 212, 214, 228, 229, 245, 250, 251, 257, 276, 299, 329, 341, 345, 355, 362, 381, 387, 395, 395, 399, 430, 448, 457, 463, 470, 476, 484, 529, 576, 611, 619, 644], "ζ = 1/2*": [34, 41, 48, 51, 53, 70, 72, 75, 87, 88, 97, 104, 113, 115, 124, 136, 136, 142, 156, 157, 174, 175, 190, 193, 194, 204, 213, 219, 226, 233, 245, 256, 268, 270, 309, 328, 337, 354, 366, 367, 372, 378, 392, 394, 408, 434, 442, 466, 468, 474, 481, 504, 530, 533, 593, 623, 633], "ζ = 1": [22, 49, 58, 81, 81, 82, 85, 89, 94, 98, 107, 108, 111, 118, 121, 130, 145, 157, 158, 161, 163, 179, 183, 188, 198, 200, 202, 203, 209, 224, 234, 256, 267, 285, 319, 328, 334, 358, 371, 373, 375, 379, 387, 389, 411, 440, 445, 461, 466, 469, 479, 522, 528, 535, 570, 601, 630]}, "(0, ζ, 0)": {"ζ = 0": [0, 0, 0, 34, 41, 42, 70, 72, 74, 76, 89, 100, 102, 103, 113, 135, 152, 152, 154, 158, 165, 189, 198, 203, 207, 211, 218, 228, 239, 241, 245, 251, 252, 276, 300, 329, 341, 341, 350, 360, 386, 395, 395, 399, 411, 428, 448, 457, 462, 476, 479, 525, 532, 567, 576, 611, 633], "ζ = 1/2*": [17, 52, 58, 59, 72, 78, 94, 97, 101, 105, 111, 116, 122, 126, 131, 136, 143, 150, 160, 164, 173, 177, 185, 195, 197, 200, 211, 214, 219, 226, 232, 243, 253, 268, 284, 303, 319, 329, 337, 368, 371, 375, 397, 410, 419, 447, 471, 472, 481, 482, 502, 504, 527, 535, 586, 614, 625], "ζ = 1": [22, 49, 58, 81, 81, 82, 85, 89, 94, 98, 107, 108, 111, 118, 121, 130, 145, 157, 158, 161, 163, 179, 183, 188, 198, 200, 202, 203, 209, 224, 234, 256, 267, 285, 319, 328, 334, 358, 371, 373, 375, 379, 387, 389, 411, 440, 445, 461, 466, 469, 479, 522, 528, 535, 570, 601, 630]}, "(0, 0, ζ)": {"ζ = 0": [0, 0, 0, 34, 41, 42, 70, 72, 76, 81, 87, 100, 102, 103, 113, 140, 152, 152, 152, 158, 172, 182, 198, 203, 210, 211, 214, 228, 229, 239, 245, 251, 264, 276, 299, 329, 341, 349, 355, 375, 381, 392, 395, 395, 399, 440, 448, 457, 463, 475, 476, 505, 525, 576, 580, 611, 654], "ζ = 1/4*": [21, 28, 33, 40, 42, 48, 69, 75, 76, 81, 82, 93, 98, 103, 116, 127, 147, 153, 154, 167, 180, 184, 196, 200, 209, 211, 212, 223, 230, 239, 245, 249, 267, 272, 308, 327, 338, 350, 357, 377, 377, 389, 392, 397, 404, 439, 444, 458, 465, 474, 476, 511, 525, 574, 583, 610, 656], "ζ = 1/2": [24, 33, 39, 54, 60, 66, 66, 66, 72, 75, 79, 90, 98, 103, 111, 117, 148, 154, 154, 169, 187, 188, 196, 200, 206, 208, 213, 216, 232, 239, 246, 247, 268, 270, 317, 326, 333, 351, 358, 373, 380, 388, 393, 395, 409, 439, 440, 459, 466, 473, 476, 518, 524, 574, 585, 609, 657]}}, "density_of_states": {"bin_width_cm-1": 40, "percent_of_modes": [2, 9, 12, 11, 10, 11, 6, 4, 6, 7, 3, 8, 4, 4, 2, 4, 0], "percent_imaginary": 0.1}, "mean_frequency_cm-1": null, "zero_point_energy_meV_per_atom": null, "vibrational_entropy_J_per_K_mol_atoms": null, "isochoric_heat_capacity_J_per_K_mol_atoms": null}, "structure": {"cell": {"a": 8.971, "b": 6.626, "c": 9.157, "beta": 91.02}, "sites": [["Ag", "4i", 0.1921, 0, 0.3872], ["Mg", "2a", 0, 0, 0], ["Zr", "4i", 0.3899, 0, 0.7965], ["F", "2b", 0, 0.5, 0], ["F", "2c", 0, 0, 0.5], ["F", "4i", 0.1892, 0, 0.8889], ["F", "4i", 0.4026, 0, 0.2863], ["F", "8j", 0.0848, 0.2019, 0.1396], ["F", "8j", 0.1855, 0.3198, 0.3779]], "relaxed_in": "r²SCAN", "starting_structure": "a guess, made by putting other elements into another crystal's structure, and relaxing or resizing it with learned potentials"}, "ground_state": {"method": "r²SCAN", "program": "our DFT code", "energy_above_hull_meV_per_atom": 3, "magnetic_order": "antiferromagnetic"}, "notes_on_the_results": {"notes": ["There are imaginary modes at 2 of the 8 wavevectors that were calculated. The lowest calculated mode is 22i cm⁻¹ at q = (1/2, 1/2, 1/2). It has 98% of its kinetic energy on F. F moves furthest. So the crystal would probably distort at 0 K, unless zero-point motion prevents it. Heat can make such a structure stable, which harmonic phonons can't show.", "The sums over the modes don't count as values, since they need every mode to be real. With every imaginary mode, which is 0.1% of all, taken as a real one of the same size, the sums over the zone give a mean frequency of 267 cm⁻¹, a zero-point energy of 49.6 meV per atom, and at 298 K an entropy of 26.8 and a heat capacity of 21.1 J/(K·mol of atoms).", "The forces are those of its calculated antiferromagnetic order at 0 K.", "The remaining notes are on the crystal's structure and ground state.", "Without a U, the gap in r²SCAN of a compound with moments on an open d shell can be several times too narrow."]}, "run_times": {"this_property": ["Our DFT code, r²SCAN single point, 282 runs (spin-polarised): from 19 s (38 atoms, 48 k-points) to 1.9 min (76 atoms, 24 k-points) on 16 vCPUs, summing to 4.6 h.", "Our DFT code, PBEsol+U single point, 3 runs (38 atoms, spin-polarised): from 12 s (16 k-points) to 28 s (72 k-points) on 16 vCPUs (AMD EPYC), summing to 52 s.", "Our DFT code, PBEsol+U search for the lowest filling of the orbitals (38 atoms, 6 k-points, spin-polarised, light settings): 40 s on 4 vCPUs (AMD EPYC).", "Our DFT code, PBEsol+U relaxation (38 atoms, 16 k-points, spin-polarised, 5 steps): 20 s on 16 vCPUs (AMD EPYC).", "Our DFT code, PBEsol+U single point with band energies, 3 runs (38 atoms, 72 k-points, spin-polarised): from 33 s (bands at 15 k-points) to 65 s (bands at 104 k-points) on 16 vCPUs (AMD EPYC), summing to 2.6 min.", "Our DFT code, PBEsol+U DFPT permittivity and Born charges with their ground state (38 atoms, 36 k-points, further k-points of its own for the field's response, spin-polarised): 2.1 min on 16 vCPUs (AMD EPYC).", "phonopy, phonon spectrum and thermal properties from given force constants (19 atoms): 6 s on 4 vCPUs (AMD EPYC).", "phonopy, phonon density of states from given force constants (19 atoms): 4 s on 4 vCPUs (AMD EPYC).", "phonopy, phonon dispersion from given force constants (19 atoms): 1 s on 4 vCPUs (AMD EPYC).", "Together these used 75 vCPU-hours."]}}